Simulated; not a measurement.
{"material": "Pmmn CuTe(001) on I4₁/amd HfSiO₄(100)", "family": "metals on semiconductors and insulators", "design": {"substrate": "HfSiO4", "film": "CuTe", "fit": 1}, "method": "One abrupt interface between two stoichiometric slabs in vacuum, at 0 K, with the film strained to the substrate. Each crystal was relaxed beforehand in r²SCAN+rVV10 in VASP. The learned potential PET-MAD ranked its faces and endings, and with D3 chose the arrangement, and but for a ferromagnet set the film's thinning and inner displacements and each slab's far face, which DFT holds as they are. r²SCAN+rVV10 in our DFT code (PAW, 480 eV, dipole correction) relaxed up to 6 Å on each side of the interface, and the same atoms of each slab alone, for up to three pairs of endings. The values are those of the pair with the highest work of separation less what its two cuts cost in the potential. Band edges are those of the unstrained bulk crystals in HSE06, plus any spin–orbit shift from r²SCAN in VASP, lined up by the atoms' potentials in each slab's middle, and followed to the interface along any field there.", "check_against_measurements": {"summary": "The barriers were compared with published measurements on 249 pairs, whatever face was measured and with a pair's two barriers related by its measured gap, and were 0.45 eV off for electrons and 0.53 for holes (root mean square), with the largest misses on wide gaps. Their differences between two substrates under one metal beat predicting none, though for electrons only narrowly without the gaps of over 5 eV, but those between two metals on one substrate didn't: they were 0.44 eV off against 0.38, though 70% of those measured at 0.2 eV or more had the right sign. The works were compared with those of 62 pairs, mostly from liquid drops on ceramics or glass and then raised by 28% (the median by which the solid metals' calculated surface energies exceed their liquids' measured surface tensions), and were 0.76 J/m² too high on average, most of all on nitrides, SiC and diamond, and their differences were worse than predicting none (1.04 against 0.54 J/m²). The dipole is unchecked. Where two metals' barriers were calculated to differ by 0.65 eV or more, the measured difference was typically a third of that, so a ranking of metals is the calculation's, and may not hold in real contacts. The 25 electron barriers that were calculated at 0.6 eV or less, with 1.5 eV or more for holes, were 0.5 eV too low on average. About a fifth of the library was added after this comparison: most of its magnets, ordered alloys and semimetals, every crystal of over 24 atoms, and those with Pr, Nd or a noble gas. Eleven electron barriers with those metals, seven of them Cr's, were then 0.77 eV off, or 0.43 without Cr on BN, which was 2.2 eV too low. Three more were stopped unfinished.", "properties": {"electron barrier": {"bar": "missed, with an error in a change of substrate of 0.63 eV, against a bar of 0.40 and 1.31 for predicting no change", "least_change_taken_as_resolved": "0.65 eV"}, "hole barrier": {"bar": "missed, with an error in a change of substrate of 0.80 eV, against a bar of 0.40 and 1.71 for predicting no change", "least_change_taken_as_resolved": "0.8 eV"}}, "failed": {"a barrier's change between two metals on one substrate": "an error of 0.44 eV, against a bar of 0.40 and 0.38 for predicting no change", "work of separation": "an error in a change of 1.04 J/m², against a bar of 0.45 and 0.54 for predicting no change"}}, "warnings": ["Nothing tests whether the two crystals would react, or whether this interface could be grown. Other faces, endings or oxygen contents can give very different values."], "caution": "Some of these results are doubtful; see the notes after them.", "substrate": {"formula": "HfSiO4", "space_group": "I4_1/amd", "lattice_lengths_A": [6.557, 6.557, 5.963], "face": "(100)", "cells_in_the_ending": 1, "outer_planes_before_relaxing": "O₂, Hf₂Si₂O₄ at 1.2 Å, O₂ at 2.4 Å", "hse06_gap_eV": 7.29, "spin_orbit_coupling_included": true, "bare_ionisation_energy_eV": 9.15, "bare_electron_affinity_eV": 1.86}, "film": {"formula": "CuTe", "space_group": "Pmmn", "lattice_lengths_A": [3.195, 3.984, 7.101], "face": "(001)", "cells_in_the_ending": 1, "outer_planes_before_relaxing": "Te, Cu at 1.7 Å, Cu at 2.2 Å", "bare_work_function_eV": 4.8}, "fit": "6 cells of CuTe(001) on 2 of HfSiO₄(100), with [100] along [010], in 78.2 Å² and 192 atoms; the film is strained by +2.6% and −0.2% in the plane and −1.7% along its normal", "values": {"electron_barrier_eV": 3.07, "hole_barrier_eV": 4.22, "work_of_separation_J_per_m2": 0.33, "shortest_distance_across_A": 3.27, "interface_dipole_eV": -0.14}, "standard_errors": {}, "definitions": {"electron_barrier_eV": "The substrate's conduction edge less the Fermi level.", "hole_barrier_eV": "The Fermi level less the substrate's valence edge.", "work_of_separation_J_per_m2": "The energy to part the interface into two relaxed slabs, with the film still strained.", "shortest_distance_across_A": "The shortest distance between an atom of the substrate and one of the film.", "interface_dipole_eV": "How far joining raises the film's levels against the substrate's, from where a common vacuum level puts them."}, "search": ["the learned potential PET-MAD, with D3's dispersion, relaxed 32 placings, and has a work of separation of 0.31 J/m² for this one", "HfSiO₄ ends, before relaxing and in one cell of its face, in O₂, Hf₂Si₂O₄ at 1.2 Å, O₂ at 2.4 Å", "CuTe ends, before relaxing and in one cell of its face, in Te, Cu at 1.7 Å, Cu at 2.2 Å"], "other_endings": [], "bonding": "shortest distance across 3.27 Å (Te–O, the film's atom first); contacts within 1.17 times their covalent radii and 0.7 Å of both atoms' shortest: none", "structure": {"cell_A": [[0.0, 6.557, 0.0], [-11.925, 0.0, 0.0], [0.0, 0.0, 46.08]], "symbols": "O O Hf Hf Si Si O O O O O O O O Hf Hf Si Si O O O O O O O O Hf Hf Si Si O O O O O O O O Hf Hf Si Si O O O O O O O O Hf Hf Si Si O O O O O O O O Hf Hf Si Si O O O O O O O O Hf Hf Si Si O O O O O O O O Hf Hf Si Si O O O O O O O O Hf Hf Si Si O O O O O O O O Hf Hf Si Si O O O O O O O O Hf Hf Si Si O O O O O O O O Hf Hf Si Si O O O O O O Te Cu Cu Te Te Cu Cu Te Te Cu Cu Te Te Cu Cu Te Te Cu Cu Te Te Cu Cu Te Te Cu Cu Te Te Cu Cu Te Te Cu Cu Te Te Cu Cu Te Te Cu Cu Te Te Cu Cu Te", "substrate_atoms": 144, "positions_from_the_learned_potential_A": [[-1.24, 3.28, 6.98], [-0.25, 0.0, 6.98], [-4.54, 6.56, 8.22], [-2.91, 3.28, 8.22], [-6.0, 3.28, 8.04], [-1.46, 6.55, 8.04], [-4.85, 2.09, 8.03], [-2.6, 1.18, 8.04], [-4.85, 4.46, 8.03], [-2.6, 5.37, 8.03], [-0.48, 6.56, 9.39], [-1.02, 3.28, 9.39], [-4.08, 6.56, 10.24], [-3.38, 3.28, 10.24], [-1.47, 3.28, 11.44], [-5.98, 6.56, 11.44], [-2.99, 6.56, 11.45], [-4.46, 3.28, 11.45], [-1.92, 5.34, 11.45], [-5.53, 4.49, 11.45], [-1.92, 1.21, 11.45], [-5.54, 2.06, 11.45], [-3.4, 3.28, 12.66], [-4.06, 6.56, 12.66], [-1.08, 3.28, 13.52], [-0.41, 6.56, 13.52], [-4.47, 6.56, 14.73], [-2.98, 3.28, 14.73], [-5.96, 3.28, 14.73], [-1.49, 6.56, 14.73], [-4.89, 2.07, 14.73], [-2.57, 1.21, 14.73], [-4.89, 4.49, 14.73], [-2.57, 5.34, 14.73], [-0.41, 0.0, 15.94], [-1.08, 3.28, 15.94], [-4.06, 6.56, 16.79], [-3.4, 3.28, 16.79], [-1.49, 3.28, 18.01], [-5.96, 6.56, 18.01], [-2.98, 6.56, 18.01], [-4.47, 3.28, 18.01], [-1.9, 5.34, 18.01], [-5.55, 4.49, 18.01], [-1.9, 1.21, 18.01], [-5.55, 2.07, 18.01], [-3.4, 3.28, 19.22], [-4.06, 6.56, 19.22], [-1.08, 3.28, 20.07], [-0.41, 6.56, 20.07], [-4.45, 0.0, 21.28], [-3.0, 3.28, 21.28], [-5.97, 3.28, 21.28], [-1.48, 6.56, 21.28], [-4.9, 2.06, 21.29], [-2.55, 1.21, 21.29], [-4.9, 4.49, 21.29], [-2.55, 5.34, 21.29], [-0.4, 0.0, 22.5], [-1.09, 3.28, 22.5], [-4.0, 6.56, 23.36], [-3.45, 3.28, 23.34], [-1.55, 3.28, 24.5], [-5.9, 6.56, 24.51], [-3.02, 6.56, 24.7], [-4.44, 3.28, 24.67], [-1.87, 5.37, 24.71], [-5.58, 4.46, 24.69], [-1.87, 1.19, 24.7], [-5.58, 2.09, 24.69], [-3.24, 3.28, 25.74], [-4.22, 6.56, 25.77], [-7.2, 3.28, 6.98], [-6.21, 0.0, 6.98], [-10.51, 6.56, 8.22], [-8.87, 3.28, 8.22], [-0.04, 3.28, 8.04], [-7.42, 6.55, 8.04], [-10.82, 2.09, 8.03], [-8.56, 1.18, 8.04], [-10.82, 4.46, 8.03], [-8.56, 5.37, 8.03], [-6.44, 6.56, 9.39], [-6.98, 3.28, 9.39], [-10.04, 6.56, 10.24], [-9.34, 3.28, 10.24], [-7.43, 3.28, 11.44], [-0.02, 6.56, 11.44], [-8.95, 6.56, 11.45], [-10.43, 3.28, 11.45], [-7.88, 5.34, 11.45], [-11.5, 4.49, 11.45], [-7.88, 1.21, 11.45], [-11.5, 2.06, 11.45], [-9.36, 3.28, 12.66], [-10.02, 6.56, 12.66], [-7.04, 3.28, 13.52], [-6.38, 6.56, 13.52], [-10.43, 6.56, 14.73], [-8.94, 3.28, 14.73], [-11.92, 3.28, 14.73], [-7.45, 6.56, 14.73], [-10.85, 2.07, 14.73], [-8.53, 1.21, 14.73], [-10.85, 4.49, 14.73], [-8.53, 5.34, 14.73], [-6.38, 0.0, 15.94], [-7.04, 3.28, 15.94], [-10.02, 6.56, 16.79], [-9.36, 3.28, 16.79], [-7.45, 3.28, 18.01], [-11.92, 6.56, 18.01], [-8.94, 6.56, 18.01], [-10.43, 3.28, 18.01], [-7.87, 5.34, 18.01], [-11.51, 4.49, 18.01], [-7.87, 1.21, 18.01], [-11.51, 2.07, 18.01], [-9.36, 3.28, 19.22], [-10.02, 6.56, 19.22], [-7.04, 3.28, 20.07], [-6.38, 6.56, 20.07], [-10.41, 0.0, 21.28], [-8.96, 3.28, 21.28], [-0.01, 3.28, 21.28], [-7.44, 6.56, 21.28], [-10.86, 2.06, 21.29], [-8.52, 1.21, 21.29], [-10.86, 4.49, 21.29], [-8.52, 5.34, 21.29], [-6.36, 0.0, 22.5], [-7.06, 3.28, 22.5], [-9.97, 6.56, 23.34], [-9.41, 3.28, 23.36], [-7.51, 3.28, 24.51], [-11.86, 6.56, 24.5], [-8.98, 6.56, 24.67], [-10.39, 3.28, 24.7], [-7.84, 5.37, 24.69], [-11.54, 4.46, 24.71], [-7.84, 1.19, 24.69], [-11.54, 2.09, 24.71], [-9.2, 3.28, 25.77], [-10.17, 6.56, 25.75], [-0.79, 3.27, 39.1], [-10.72, 3.27, 37.43], [-0.78, 1.64, 36.97], [-10.72, 1.63, 35.31], [-0.78, 3.27, 32.3], [-10.73, 3.28, 30.61], [-0.78, 1.64, 30.2], [-10.75, 1.65, 28.5], [-8.74, 3.27, 39.1], [-6.75, 3.27, 37.43], [-8.73, 1.64, 36.97], [-6.75, 1.63, 35.31], [-8.72, 3.27, 32.25], [-6.75, 3.27, 30.57], [-8.73, 1.63, 30.13], [-6.75, 1.63, 28.46], [-4.76, 3.27, 39.1], [-2.77, 3.27, 37.43], [-4.76, 1.64, 36.97], [-2.77, 1.63, 35.31], [-4.77, 3.27, 32.25], [-2.76, 3.27, 30.61], [-4.76, 1.63, 30.13], [-2.75, 1.62, 28.51], [-0.79, 6.55, 39.1], [-10.72, 6.55, 37.43], [-0.78, 4.92, 36.97], [-10.72, 4.91, 35.31], [-0.78, 6.55, 32.3], [-10.72, 6.55, 30.61], [-0.78, 4.91, 30.2], [-10.74, 4.9, 28.5], [-8.74, 6.55, 39.1], [-6.75, 6.55, 37.43], [-8.73, 4.92, 36.97], [-6.75, 4.91, 35.31], [-8.72, 6.55, 32.25], [-6.74, 6.55, 30.57], [-8.73, 4.92, 30.13], [-6.75, 4.91, 28.45], [-4.76, 6.55, 39.1], [-2.77, 6.55, 37.43], [-4.76, 4.92, 36.97], [-2.77, 4.91, 35.31], [-4.77, 6.55, 32.26], [-2.76, 6.55, 30.61], [-4.76, 4.91, 30.13], [-2.75, 4.93, 28.5]], "relaxed_positions_A": [[-1.24, 3.28, 6.98], [-0.25, 0.0, 6.98], [-4.54, 6.56, 8.22], [-2.91, 3.28, 8.22], [-6.0, 3.28, 8.04], [-1.46, 6.55, 8.04], [-4.85, 2.09, 8.03], [-2.6, 1.18, 8.04], [-4.85, 4.46, 8.03], [-2.6, 5.37, 8.03], [-0.48, 6.56, 9.39], [-1.02, 3.28, 9.39], [-4.08, 6.56, 10.24], [-3.38, 3.28, 10.24], [-1.47, 3.28, 11.44], [-5.98, 6.56, 11.44], [-2.99, 6.56, 11.45], [-4.46, 3.28, 11.45], [-1.92, 5.34, 11.45], [-5.53, 4.49, 11.45], [-1.92, 1.21, 11.45], [-5.54, 2.06, 11.45], [-3.4, 3.28, 12.66], [-4.06, 6.56, 12.66], [-1.08, 3.28, 13.52], [-0.41, 6.56, 13.52], [-4.47, 6.56, 14.73], [-2.98, 3.28, 14.73], [-5.96, 3.28, 14.73], [-1.49, 6.56, 14.73], [-4.89, 2.07, 14.73], [-2.57, 1.21, 14.73], [-4.89, 4.49, 14.73], [-2.57, 5.34, 14.73], [-0.41, 0.0, 15.94], [-1.08, 3.28, 15.94], [-4.06, 6.56, 16.79], [-3.4, 3.28, 16.79], [-1.49, 3.28, 18.01], [-5.96, 6.56, 18.01], [-2.98, 6.56, 18.01], [-4.47, 3.28, 18.01], [-1.9, 5.34, 18.01], [-5.55, 4.49, 18.01], [-1.9, 1.21, 18.01], [-5.55, 2.07, 18.01], [-3.4, 3.28, 19.22], [-4.06, 6.56, 19.22], [-1.08, 3.28, 20.07], [-0.41, 6.56, 20.07], [-4.45, -0.0, 21.3], [-3.0, 3.28, 21.29], [-5.97, 3.28, 21.29], [-1.48, 6.56, 21.29], [-4.9, 2.06, 21.29], [-2.55, 1.22, 21.29], [-4.9, 4.49, 21.29], [-2.55, 5.34, 21.29], [-0.39, -0.0, 22.5], [-1.1, 3.28, 22.5], [-4.0, 6.56, 23.35], [-3.45, 3.28, 23.33], [-1.55, 3.28, 24.52], [-5.91, 6.56, 24.54], [-3.02, 6.56, 24.69], [-4.44, 3.28, 24.67], [-1.87, 5.37, 24.69], [-5.58, 4.46, 24.67], [-1.87, 1.18, 24.69], [-5.58, 2.09, 24.67], [-3.24, 3.28, 25.73], [-4.22, 6.56, 25.75], [-7.2, 3.28, 6.98], [-6.21, 0.0, 6.98], [-10.51, 6.56, 8.22], [-8.87, 3.28, 8.22], [-0.04, 3.28, 8.04], [-7.42, 6.55, 8.04], [-10.82, 2.09, 8.03], [-8.56, 1.18, 8.04], [-10.82, 4.46, 8.03], [-8.56, 5.37, 8.03], [-6.44, 6.56, 9.39], [-6.98, 3.28, 9.39], [-10.04, 6.56, 10.24], [-9.34, 3.28, 10.24], [-7.43, 3.28, 11.44], [-0.02, 6.56, 11.44], [-8.95, 6.56, 11.45], [-10.43, 3.28, 11.45], [-7.88, 5.34, 11.45], [-11.5, 4.49, 11.45], [-7.88, 1.21, 11.45], [-11.5, 2.06, 11.45], [-9.36, 3.28, 12.66], [-10.02, 6.56, 12.66], [-7.04, 3.28, 13.52], [-6.38, 6.56, 13.52], [-10.43, 6.56, 14.73], [-8.94, 3.28, 14.73], [-11.92, 3.28, 14.73], [-7.45, 6.56, 14.73], [-10.85, 2.07, 14.73], [-8.53, 1.21, 14.73], [-10.85, 4.49, 14.73], [-8.53, 5.34, 14.73], [-6.38, 0.0, 15.94], [-7.04, 3.28, 15.94], [-10.02, 6.56, 16.79], [-9.36, 3.28, 16.79], [-7.45, 3.28, 18.01], [-11.92, 6.56, 18.01], [-8.94, 6.56, 18.01], [-10.43, 3.28, 18.01], [-7.87, 5.34, 18.01], [-11.51, 4.49, 18.01], [-7.87, 1.21, 18.01], [-11.51, 2.07, 18.01], [-9.36, 3.28, 19.22], [-10.02, 6.56, 19.22], [-7.04, 3.28, 20.07], [-6.38, 6.56, 20.07], [-10.41, -0.0, 21.29], [-8.96, 3.28, 21.3], [-0.01, 3.28, 21.29], [-7.44, 6.56, 21.29], [-10.86, 2.06, 21.29], [-8.51, 1.22, 21.29], [-10.86, 4.49, 21.29], [-8.51, 5.34, 21.29], [-6.35, -0.0, 22.5], [-7.06, 3.28, 22.5], [-9.97, 6.56, 23.33], [-9.42, 3.28, 23.35], [-7.51, 3.28, 24.54], [-11.87, 6.56, 24.52], [-8.98, 6.56, 24.67], [-10.4, 3.28, 24.69], [-7.84, 5.37, 24.67], [-11.55, 4.46, 24.69], [-7.84, 1.18, 24.67], [-11.55, 2.1, 24.69], [-9.2, 3.28, 25.75], [-10.18, 6.56, 25.73], [-0.79, 3.27, 39.2], [-10.72, 3.27, 37.53], [-0.78, 1.64, 37.08], [-10.72, 1.64, 35.42], [-0.78, 3.27, 32.29], [-10.73, 3.27, 30.6], [-0.78, 1.64, 30.21], [-10.78, 1.65, 28.49], [-8.74, 3.27, 39.2], [-6.75, 3.27, 37.53], [-8.73, 1.64, 37.08], [-6.74, 1.64, 35.42], [-8.71, 3.27, 32.19], [-6.75, 3.27, 30.51], [-8.73, 1.63, 30.06], [-6.74, 1.63, 28.38], [-4.76, 3.27, 39.2], [-2.77, 3.27, 37.53], [-4.75, 1.64, 37.08], [-2.77, 1.64, 35.42], [-4.78, 3.27, 32.19], [-2.76, 3.27, 30.6], [-4.76, 1.64, 30.07], [-2.71, 1.62, 28.5], [-0.79, 6.55, 39.2], [-10.72, 6.55, 37.53], [-0.78, 4.92, 37.08], [-10.72, 4.91, 35.42], [-0.78, 6.55, 32.29], [-10.73, 6.55, 30.59], [-0.78, 4.91, 30.21], [-10.78, 4.9, 28.49], [-8.74, 6.55, 39.2], [-6.75, 6.55, 37.53], [-8.73, 4.92, 37.08], [-6.74, 4.91, 35.42], [-8.71, 6.55, 32.19], [-6.74, 6.55, 30.51], [-8.73, 4.92, 30.06], [-6.74, 4.91, 28.38], [-4.76, 6.55, 39.2], [-2.77, 6.55, 37.53], [-4.75, 4.92, 37.08], [-2.77, 4.91, 35.42], [-4.78, 6.55, 32.19], [-2.76, 6.55, 30.6], [-4.76, 4.91, 30.07], [-2.71, 4.93, 28.5]], "largest_force_eV_per_A": 0.03}, "notes_on_the_results": {"known_limit": "Against measurements of liquid metals on crystals with a gap, this method's works of separation did worse than predicting no change. They are those of ideal, clean faces, and can be many times the measured ones, above all on diamond, SiC and nitrides. "}, "run_times": ["structure search with the learned potential PET-MAD and D3 (192 atoms): 633 s on 16 vCPUs (AMD EPYC).", "r²SCAN+rVV10 potentials and edges of a bulk crystal in our DFT code (12 atoms): 7 s on 16 vCPUs (AMD EPYC).", "HSE06 band edges of a bulk crystal in our DFT code (12 atoms): 29 s on 16 vCPUs (Intel Xeon).", "r²SCAN+rVV10 relaxation of a slab in our DFT code, 3 runs (48 to 192 atoms): 53 to 1,399 s each on 16 vCPUs (AMD EPYC).", "r²SCAN+rVV10 single point of a slab in our DFT code (192 atoms): 510 s on 60 vCPUs (AMD EPYC).", "r²SCAN+rVV10 single point of a slab in our DFT code, 2 runs (48 to 144 atoms): 111 to 198 s each on 16 vCPUs (Intel Xeon)."]}